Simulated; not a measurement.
{"subject": "Diffusion of B as an interstitial along the coincidence interface of tetragonal MoSi2(110) with Ta-terminated WC-type TaN(0001)", "series": ["Interstitials diffusing along the coincidence interface of tetragonal MoSi2(110) with Ta-terminated WC-type TaN(0001), in which the moving element changes", "Diffusion of B as an interstitial along interfaces of MoSi2 (C11b), in which the liner or cap changes"], "method": "Plane-wave PAW r²SCAN, at a cutoff of 510 eV, with no spin–orbit coupling, zero-point energy, tunnelling or entropy. The periodic cell has 135 sites and one defect, 9.0 Å from its images. Its size is fixed, as are the atoms at its second interface, 13.6 Å away through the MoSi2 and 11.1 Å on the other side. The perfect crystal's cell has 81 sites, and meshes that are about as dense. The perfect crystal's lowest form was also relaxed in r²SCAN in a cell of 432 sites. That changes its lowest energy by -0.38 eV in r²SCAN, -0.33 eV in PBEsol and -0.31 eV in RPBE, and the segregation energies count from there. The perfect crystal's barriers are still the smaller cell's. A learned potential proposed the defect's forms and the hops between them, some of several atoms at once, from 4.5 Å into the MoSi2, where heights are negative, to 1.0 Å beyond the interface. The guest wasn't tried on the sites of the TaN or inside that, where it may lie lower. An optimiser of ours then relaxed on r²SCAN's forces the forms that might be lowest, and the forms and saddles of the lowest routes, aiming at 0.03 eV/Å, on 6 k-points and with a Gaussian smearing of 0.25 eV. Those runs had no spin. Hops in which atoms pass from site to site in a ring round the cell, or that take an antisite about half its width from the rest of the defect, were left out. Each relaxed hop was traced from end to end, in steps that move no atom by more than about 1 Å, so a short one may have no points but its ends and its top. No frequencies were calculated. Each energy is a single point on 34 k-points, with a search for lower electronic states, extrapolated from a smearing of 0.15 eV. There the program solves a few k-points and interpolates to the rest, and the search's trials take a coarser mesh. The other methods are such single points on r²SCAN's deciding structures, on 34 k-points, scaled to their own volume of MoSi2: PBEsol (480 eV, lengths × 0.9978) and RPBE (480 eV, lengths × 1.0101). Lengths, charges and moments are r²SCAN's. A route is a chain of hops that carries B on without end, at least partly along the named direction, and its migration barrier is its highest point over that defect's lowest form. Each migration barrier counts from the lowest state in its own cell, so where the interface binds the mover it can have a higher one than the crystal and still carry more.", "known_errors": "In random cases without a gap, a second search, twice as hard and on another potential, changed the easiest direction's value by 0.03 eV on average (2% of the mean value), and by over 0.1 eV in 4 of 32, and the other direction's by 0.02 eV on average (1% of the mean value), and by over 0.1 eV in 3 of 32. In tests, mostly of metals' grain boundaries, a new search in a cell of about twice the area changed the easiest direction's value by 0.15 eV on average (8% of the mean value), and by over 0.1 eV in 7 of 12, and the other direction's by 0.13 eV on average (6% of the mean value), and by over 0.1 eV in 3 of 11. One ordered boundary or interface at 0 K isn't a real one, which is more disordered and has many routes. In MoSi2 and WSi2 a defect's energy can converge slowly with the cell's size. So a weak binding's sign may differ at a lower coverage. ", "lab_check": "This sort missed its lab check, of activation energies along wires' interfaces. Differences between liners or caps were off by 0.39 eV, or 128% of their measured size. Real liners and caps are often amorphous, and ours are crystals.", "clean_interface": {"method": "r²SCAN", "surface_cells_of_wire_and_partner": [4, 9], "angle_between_their_shortest_lattice_vectors_deg": 0.1, "wire_strain_percent": 0, "partner_principal_strains_percent": [2.8, 2.5], "wire_thickness_A": 13.6, "partner_thickness_A": 11.0, "wire_atoms_in_a_full_layer": 12, "wire_atoms_added_at_the_interface": 0, "wires_outer_layers": [{"atoms": 12, "spacing_from_the_partners_first_layer_A": 2.36}], "pairs_across_the_interface": {"Mo-N": {"shortest_A": 3.85}, "Mo-Ta": {"shortest_A": 2.56, "within_3.89_A": {"pairs_per_nm2": 24.0, "mean_A": 3.26}}, "Si-N": {"shortest_A": 3.72}, "Si-Ta": {"shortest_A": 2.53, "within_3.37_A": {"pairs_per_nm2": 25.4, "mean_A": 2.82}}}, "work_of_separation_J_m2": 4.58, "work_of_parting_one_layer_within_the_wire_J_m2": 3.77, "found_by": "learned potentials' searches over translations and the number of the wire's formula units, with the lowest forms relaxed in r²SCAN. The orientation and termination were chosen, and the interface was kept sharp."}, "in_the_perfect_crystal": [{"defect": "B as an interstitial", "searched": {"PET-MAD": {"starts": 30, "forms": 3, "paths": 15}, "r²SCAN": {"forms": 2, "paths": 1, "further_tops_looked_at": 1}}, "forms": [{"form": "A", "B": {"neighbours_A": {"Si": [1.99, 1.99, 1.99, 1.99], "Mo": [2.48, 2.49, 2.49, 2.49]}, "next_atom_beyond_those_A": 3.63, "Voronoi_volume_A3": 8.9, "Bader_charge_e": -2.36}, "over_the_lowest_form_eV": {"r²SCAN": 0.0}}, {"form": "B", "B": {"neighbours_A": {"Mo": [1.91, 1.91], "Si": [2.11, 2.11, 2.11, 2.11]}, "next_atom_beyond_those_A": 3.11, "Voronoi_volume_A3": 8.6, "Bader_charge_e": -1.7}, "over_the_lowest_form_eV": {"r²SCAN": 1.64}}], "main_hops": [{"hop": 1, "between_forms": ["A", "B"], "atoms_that_move_A": [["B", 1.95]], "B_at_the_top": {"neighbours_A": {"Si": [1.96, 1.96, 2.49, 2.5, 2.53, 2.54], "Mo": [2.02, 2.02]}, "next_atom_beyond_those_A": 3.51, "Voronoi_volume_A3": 9.0, "Bader_charge_e": -1.57}, "top_over_its_two_ends_eV": {"r²SCAN": [2.15, 0.51]}, "top_over_the_lowest_form_eV": {"r²SCAN": 2.15}}], "lowest_route_in_any_direction": {"hops_in_a_repeat": 4, "repeat_A": 7.82, "highest_hop": 1, "migration_barrier_eV": {"r²SCAN": 2.15, "PBEsol": 1.95, "RPBE": 1.8}}}], "at_the_interface": [{"defect": "B as an interstitial", "searched": {"PET-MAD": {"starts": 220, "forms": 47, "paths": 445}, "r²SCAN": {"forms": 18, "paths": 21, "further_tops_looked_at": 8}}, "forms": [{"form": "A", "B": {"height_A": -0.23, "neighbours_A": {"Si": [1.91, 1.95]}, "next_atom_beyond_those_A": 2.19, "Voronoi_volume_A3": 9.9, "Bader_charge_e": -2.16}, "over_the_lowest_form_eV": {"r²SCAN": 0.0}}, {"form": "B", "B": {"height_A": -0.19, "neighbours_A": {"Si": [1.92, 1.96], "Ta": [2.19, 2.3, 2.42], "Mo": [2.42, 2.5]}, "next_atom_beyond_those_A": 3.23, "Voronoi_volume_A3": 10.2, "Bader_charge_e": -2.28}, "over_the_lowest_form_eV": {"r²SCAN": 0.19}}, {"form": "C", "B": {"height_A": -0.15, "neighbours_A": {"Si": [1.92, 2.0], "Ta": [2.15, 2.21, 2.38], "Mo": [2.39]}, "next_atom_beyond_those_A": 2.56, "Voronoi_volume_A3": 9.9, "Bader_charge_e": -2.09}, "over_the_lowest_form_eV": {"r²SCAN": 0.54}}, {"form": "D", "B": {"height_A": -0.03, "neighbours_A": {"Si": [1.95, 2.03], "Ta": [2.12, 2.24, 2.42], "Mo": [2.47]}, "next_atom_beyond_those_A": 2.6, "Voronoi_volume_A3": 10.3, "Bader_charge_e": -2.06}, "over_the_lowest_form_eV": {"r²SCAN": 0.73}}, {"form": "E", "B": {"height_A": -0.21, "neighbours_A": {"Si": [1.89, 1.96], "Ta": [2.16, 2.32, 2.37], "Mo": [2.32]}, "next_atom_beyond_those_A": 2.61, "Voronoi_volume_A3": 10.0, "Bader_charge_e": -2.12}, "over_the_lowest_form_eV": {"r²SCAN": 0.81}}, {"form": "F", "B": {"height_A": -0.02, "neighbours_A": {"Si": [1.96, 2.25], "Mo": [2.04], "Ta": [2.09, 2.22, 2.29]}, "next_atom_beyond_those_A": 2.75, "Voronoi_volume_A3": 9.9, "Bader_charge_e": -1.7}, "over_the_lowest_form_eV": {"r²SCAN": 0.84}}, {"form": "G", "B": {"height_A": -0.18, "neighbours_A": {"Si": [1.89, 1.96]}, "next_atom_beyond_those_A": 2.19, "Voronoi_volume_A3": 10.1, "Bader_charge_e": -2.24}, "atoms_between_sites": ["B", "Si"], "over_the_lowest_form_eV": {"r²SCAN": 1.12}}, {"form": "H", "B": {"height_A": -0.09, "neighbours_A": {"Si": [1.93, 1.99], "Ta": [2.18, 2.25, 2.33], "Mo": [2.33]}, "next_atom_beyond_those_A": 2.68, "Voronoi_volume_A3": 10.1, "Bader_charge_e": -2.18}, "over_the_lowest_form_eV": {"r²SCAN": 1.42}}, {"form": "I", "B": {"height_A": 0.02, "neighbours_A": {"Si": [1.98, 2.04], "Mo": [2.11], "Ta": [2.11, 2.12, 2.44]}, "next_atom_beyond_those_A": 2.99, "Voronoi_volume_A3": 9.9, "Bader_charge_e": -2.09}, "over_the_lowest_form_eV": {"r²SCAN": 1.5}}], "main_hops": [{"hop": 1, "between_forms": ["F", "B"], "atoms_that_move_A": [["B", 1.69]], "B_at_the_top": {"height_A": -0.05, "neighbours_A": {"Si": [1.93, 2.27], "Mo": [2.09], "Ta": [2.11, 2.17]}, "next_atom_beyond_those_A": 2.59, "Voronoi_volume_A3": 10.3, "Bader_charge_e": -1.66}, "top_over_its_two_ends_eV": {"r²SCAN": [0.29, 0.93]}, "top_over_the_lowest_form_eV": {"r²SCAN": 1.12}}, {"hop": 2, "between_forms": ["D", "E"], "atoms_that_move_A": [["B", 2.05]], "B_at_the_top": {"height_A": -0.04, "neighbours_A": {"Si": [1.88, 2.29], "Ta": [2.08, 2.19], "Mo": [2.18]}, "next_atom_beyond_those_A": 2.59, "Voronoi_volume_A3": 10.5, "Bader_charge_e": -1.79}, "top_over_its_two_ends_eV": {"r²SCAN": [0.93, 0.85]}, "top_over_the_lowest_form_eV": {"r²SCAN": 1.66}}, {"hop": 3, "between_forms": ["E", "I"], "atoms_that_move_A": [["B", 1.9]], "B_at_the_top": {"height_A": -0.0, "neighbours_A": {"Si": [1.89, 2.31, 2.58], "Ta": [2.08, 2.18, 2.41], "Mo": [2.14]}, "next_atom_beyond_those_A": 3.04, "Voronoi_volume_A3": 9.8, "Bader_charge_e": -1.87}, "top_over_its_two_ends_eV": {"r²SCAN": [0.94, 0.25]}, "top_over_the_lowest_form_eV": {"r²SCAN": 1.75}}, {"hop": 4, "between_forms": ["E", "H"], "atoms_that_move_A": [["B", 1.88]], "B_at_the_top": {"height_A": 0.0, "neighbours_A": {"Si": [1.9, 2.3], "Ta": [2.08, 2.18, 2.39], "Mo": [2.14]}, "next_atom_beyond_those_A": 2.6, "Voronoi_volume_A3": 9.8, "Bader_charge_e": -1.87}, "top_over_its_two_ends_eV": {"r²SCAN": [0.94, 0.34]}, "top_over_the_lowest_form_eV": {"r²SCAN": 1.75}}, {"hop": 5, "between_forms": ["G", "C"], "atoms_that_move_A": [["B", 1.94]], "B_at_the_top": {"height_A": -0.12, "neighbours_A": {"Si": [1.86, 2.26], "Ta": [2.08, 2.21], "Mo": [2.2]}, "next_atom_beyond_those_A": 2.79, "Voronoi_volume_A3": 10.5, "Bader_charge_e": -1.74}, "top_over_its_two_ends_eV": {"r²SCAN": [0.65, 1.24]}, "top_over_the_lowest_form_eV": {"r²SCAN": 1.77}}, {"hop": 6, "between_forms": ["A", "H"], "atoms_that_move_A": [["B", 1.96]], "B_at_the_top": {"height_A": -0.08, "neighbours_A": {"Si": [1.86, 2.17], "Ta": [2.07, 2.17], "Mo": [2.26]}, "next_atom_beyond_those_A": 2.81, "Voronoi_volume_A3": 10.4, "Bader_charge_e": -1.85}, "top_over_its_two_ends_eV": {"r²SCAN": [1.92, 0.5]}, "top_over_the_lowest_form_eV": {"r²SCAN": 1.92}}, {"hop": 7, "between_forms": ["B", "H"], "atoms_that_move_A": [["B", 2.76]], "B_at_the_top": {"height_A": -0.03, "neighbours_A": {"Si": [1.85, 2.2], "Ta": [2.05, 2.26], "Mo": [2.38]}, "next_atom_beyond_those_A": 2.54, "Voronoi_volume_A3": 10.6, "Bader_charge_e": -1.79}, "top_over_its_two_ends_eV": {"r²SCAN": [2.24, 1.02]}, "top_over_the_lowest_form_eV": {"r²SCAN": 2.43}}], "lowest_route_along_[-111]": {"hops_in_a_repeat": 8, "repeat_A": {"[-111]": 9.04, "the normal to [-111]": 0.0}, "highest_hop": 6, "migration_barrier_eV": {"r²SCAN": 1.92, "PBEsol": 1.82, "RPBE": 1.72}}, "lowest_route_along_the_normal_to_[-111]": {"hops_in_a_repeat": 5, "repeat_A": {"[-111]": 4.5, "the normal to [-111]": 7.84}, "highest_hop": 7, "migration_barrier_eV": {"r²SCAN": 2.43, "PBEsol": 2.32, "RPBE": 2.2}}}], "result": {"in the perfect crystal": {"migration_barrier_eV": {"r²SCAN": 2.15, "PBEsol": 1.95, "RPBE": 1.8}}, "along [-111]": {"migration_barrier_eV": {"r²SCAN": 1.92, "PBEsol": 1.82, "RPBE": 1.72}}, "along the normal to [-111]": {"migration_barrier_eV": {"r²SCAN": 2.43, "PBEsol": 2.32, "RPBE": 2.2}}, "segregation_energy_eV_negative_if_bound": {"r²SCAN": -1.84, "PBEsol": -1.79, "RPBE": -1.77}, "easiest_top_over_the_lowest_state_in_the_perfect_crystal_eV": {"r²SCAN": 0.09, "PBEsol": 0.03, "RPBE": -0.05}, "easiest_direction_less_the_perfect_crystal_eV": {"r²SCAN": -0.23, "PBEsol": -0.12, "RPBE": -0.08}, "agreement": "The methods agree on the sign. In r²SCAN, PBEsol and RPBE the migration barrier is lower along the interface. They span 0.15 eV, or 65% of the largest.", "with_the_segregation_energy_counted": {"about": "That difference plus the segregation energy is the change in the activation energy of the flux that this defect carries, while it's dilute and in equilibrium with the perfect crystal. A strongly bound one soon fills its sites, and then gains less. Another defect may carry more.", "easiest_direction_less_the_perfect_crystal_eV": {"r²SCAN": -2.07, "PBEsol": -1.92, "RPBE": -1.85}, "agreement": "The methods agree on the sign. In r²SCAN, PBEsol and RPBE that flux has a lower activation energy along the interface. They span 0.22 eV, or 11% of the largest."}, "log10_rates": {"about": "The common logarithm of (kT/h) exp(−E/kT), per second, with that migration barrier as E. The prefactor is assumed, and entropies and correlation are left out, so it may be off by a few powers of ten. It's for a defect that is already there.", "at_100_C": {"easiest direction": {"r²SCAN": -13.0, "PBEsol": -11.7, "RPBE": -10.3, "spread": 2.7}, "perfect crystal": {"r²SCAN": -16.1, "PBEsol": -13.4, "RPBE": -11.4, "spread": 4.7}}, "at_400_C": {"easiest direction": {"r²SCAN": -1.2, "PBEsol": -0.5, "RPBE": 0.3, "spread": 1.5}, "perfect crystal": {"r²SCAN": -2.9, "PBEsol": -1.5, "RPBE": -0.3, "spread": 2.6}}}}, "structures": {"of": "B as an interstitial, at the interface, relaxed in r²SCAN", "cell_A": [[9.0347, 0.0, 0.0], [4.4959, 7.8367, 0.0], [-0.1181, 0.2051, 24.6637]], "interface_at_z_A": 12.33, "symbols": "Mo Si Si Mo Si Si Mo Si Si Mo Si Si N N N N N N N N N Ta Ta Ta Ta Ta Ta Ta Ta Ta Mo Si Si Mo Si Si Mo Si Si Mo Si Si Mo Si Si Mo Si Si Mo Si Si Mo Si Si Mo Si Si Mo Si Si Mo Si Si Mo Si Si Mo Si Si Mo Si Si Mo Si Si Mo Si Si Mo Si Si Mo Si Si Mo Si Si Mo Si Si Ta Ta Ta Ta Ta Ta Ta Ta Ta N N N N N N N N N Ta Ta Ta Ta Ta Ta Ta Ta Ta N N N N N N N N N Ta Ta Ta Ta Ta Ta Ta Ta Ta B", "lowest_form_A": [[8.52, 0.36, 24.51], [1.76, 1.58, 24.41], [8.51, 3.01, 24.38], [4.01, 0.33, 24.52], [6.4, 1.42, 0.06], [4.11, 2.88, 24.4], [10.94, 4.19, 24.5], [4.08, 5.66, 24.41], [10.72, 6.9, 24.38], [6.29, 4.3, 24.5], [8.62, 5.54, 24.27], [6.46, 6.65, 0.06], [7.55, 7.9, 20.69], [6.04, 5.26, 20.69], [4.55, 2.67, 20.67], [4.52, 7.89, 20.7], [3.02, 5.26, 20.65], [1.53, 2.68, 20.65], [10.58, 7.89, 20.66], [9.0, 5.3, 20.58], [7.56, 2.65, 20.66], [9.07, 7.04, 22.06], [7.54, 4.37, 22.05], [6.1, 1.79, 22.21], [6.05, 6.99, 22.22], [4.49, 4.33, 22.14], [3.07, 1.87, 22.11], [12.07, 6.96, 22.11], [10.45, 4.49, 22.0], [9.12, 1.79, 22.11], [5.26, 6.02, 2.09], [7.55, 7.34, 2.13], [0.76, 0.8, 2.06], [9.8, 6.01, 2.05], [12.04, 7.33, 2.07], [5.26, 0.78, 2.13], [3.03, 2.1, 2.08], [5.28, 3.42, 2.06], [3.02, 4.71, 2.04], [7.55, 2.12, 2.08], [9.82, 3.42, 2.02], [7.54, 4.72, 2.06], [6.4, 4.08, 4.33], [8.67, 5.38, 4.32], [6.37, 6.68, 4.34], [10.91, 4.08, 4.32], [4.14, 5.39, 4.35], [10.89, 6.67, 4.31], [4.15, 0.15, 4.34], [6.42, 1.48, 4.34], [4.12, 2.76, 4.32], [8.66, 0.16, 4.33], [1.9, 1.48, 4.32], [8.66, 2.77, 4.34], [7.52, 2.12, 6.59], [9.79, 3.44, 6.6], [7.5, 4.73, 6.58], [3.0, 2.13, 6.59], [5.26, 3.44, 6.57], [2.98, 4.73, 6.6], [9.77, 6.05, 6.57], [12.04, 7.36, 6.58], [5.25, 0.82, 6.6], [5.25, 6.05, 6.59], [7.51, 7.36, 6.58], [0.74, 0.82, 6.58], [8.66, 0.17, 8.85], [1.86, 1.5, 8.89], [8.64, 2.78, 8.87], [4.12, 0.19, 8.82], [6.39, 1.49, 8.82], [4.1, 2.81, 8.86], [10.88, 4.1, 8.85], [4.13, 5.39, 8.86], [10.85, 6.69, 8.8], [6.38, 4.09, 8.83], [8.65, 5.42, 8.8], [6.38, 6.71, 8.87], [5.3, 6.02, 11.1], [7.53, 7.42, 11.42], [0.77, 0.75, 11.23], [9.75, 6.04, 11.07], [12.09, 7.21, 10.87], [5.06, 1.03, 10.95], [2.94, 2.28, 11.1], [5.37, 3.46, 11.22], [2.98, 4.8, 11.25], [7.47, 2.09, 11.06], [9.64, 3.47, 11.22], [7.53, 4.8, 10.87], [9.13, 7.03, 13.58], [7.56, 4.43, 13.39], [6.07, 1.82, 13.54], [6.01, 7.01, 13.6], [4.47, 4.36, 13.51], [3.08, 1.64, 13.61], [12.16, 6.99, 13.5], [10.66, 4.36, 13.51], [9.14, 1.85, 13.5], [7.56, 7.83, 15.04], [6.05, 5.27, 14.94], [4.55, 2.65, 15.0], [4.55, 7.89, 15.0], [3.05, 5.26, 14.98], [1.57, 2.64, 14.99], [10.58, 7.89, 15.02], [9.08, 5.27, 14.94], [7.57, 2.65, 14.93], [9.07, 7.0, 16.41], [7.56, 4.39, 16.35], [6.07, 1.78, 16.4], [6.05, 7.0, 16.42], [4.56, 4.39, 16.38], [3.06, 1.77, 16.42], [12.08, 7.01, 16.39], [10.57, 4.39, 16.37], [9.08, 1.78, 16.39], [7.54, 7.88, 17.84], [6.05, 5.27, 17.82], [4.56, 2.66, 17.84], [4.54, 7.88, 17.84], [3.04, 5.27, 17.81], [1.54, 2.65, 17.82], [10.57, 7.89, 17.83], [9.06, 5.26, 17.8], [7.56, 2.66, 17.81], [9.05, 7.02, 19.24], [7.55, 4.4, 19.22], [6.06, 1.79, 19.27], [6.04, 7.01, 19.28], [4.54, 4.4, 19.26], [3.04, 1.79, 19.26], [12.07, 7.01, 19.25], [10.56, 4.4, 19.22], [9.07, 1.79, 19.25], [6.27, 0.11, 12.1]], "top_of_the_easiest_route_A": [[8.52, 0.36, 24.51], [1.76, 1.58, 24.41], [8.51, 3.01, 24.38], [4.01, 0.33, 24.52], [6.4, 1.42, 0.06], [4.11, 2.88, 24.4], [10.94, 4.19, 24.5], [4.08, 5.66, 24.41], [10.72, 6.9, 24.38], [6.29, 4.3, 24.5], [8.62, 5.54, 24.27], [6.46, 6.65, 0.06], [7.55, 7.9, 20.69], [6.04, 5.26, 20.69], [4.55, 2.67, 20.67], [4.52, 7.89, 20.7], [3.02, 5.26, 20.65], [1.53, 2.68, 20.65], [10.58, 7.89, 20.66], [9.0, 5.3, 20.58], [7.56, 2.65, 20.66], [9.07, 7.04, 22.06], [7.54, 4.37, 22.05], [6.1, 1.79, 22.21], [6.05, 6.99, 22.22], [4.49, 4.33, 22.14], [3.07, 1.87, 22.11], [12.07, 6.96, 22.11], [10.45, 4.49, 22.0], [9.12, 1.79, 22.11], [5.3, 6.05, 2.09], [7.59, 7.37, 2.13], [0.8, 0.83, 2.05], [9.84, 6.04, 2.04], [12.08, 7.36, 2.07], [5.3, 0.81, 2.13], [3.07, 2.12, 2.07], [5.32, 3.45, 2.06], [3.06, 4.74, 2.03], [7.59, 2.15, 2.07], [9.86, 3.44, 2.02], [7.58, 4.75, 2.04], [6.48, 4.13, 4.32], [8.75, 5.44, 4.32], [6.45, 6.73, 4.34], [10.99, 4.13, 4.31], [4.22, 5.44, 4.34], [10.97, 6.73, 4.31], [4.22, 0.2, 4.33], [6.5, 1.53, 4.33], [4.2, 2.82, 4.31], [8.74, 0.22, 4.32], [1.98, 1.53, 4.32], [8.74, 2.83, 4.31], [7.65, 2.21, 6.55], [9.91, 3.52, 6.58], [7.61, 4.81, 6.57], [3.12, 2.21, 6.58], [5.38, 3.52, 6.57], [3.09, 4.81, 6.58], [9.88, 6.12, 6.57], [12.16, 7.43, 6.58], [5.36, 0.89, 6.57], [5.36, 6.12, 6.58], [7.62, 7.44, 6.58], [0.86, 0.9, 6.57], [8.81, 0.28, 8.83], [2.03, 1.59, 8.9], [8.8, 2.89, 8.83], [4.27, 0.29, 8.79], [6.6, 1.6, 8.7], [4.25, 2.91, 8.83], [11.04, 4.2, 8.84], [4.26, 5.5, 8.87], [11.01, 6.8, 8.83], [6.52, 4.2, 8.83], [8.79, 5.53, 8.8], [6.51, 6.8, 8.87], [5.38, 6.13, 11.09], [7.61, 7.51, 11.39], [0.96, 0.89, 11.26], [9.89, 6.21, 11.05], [12.16, 7.54, 10.96], [5.49, 1.2, 10.72], [3.21, 2.35, 11.11], [5.56, 3.6, 11.24], [3.06, 4.94, 11.22], [7.69, 2.25, 11.01], [9.89, 3.55, 11.11], [7.69, 4.93, 10.95], [8.88, 6.79, 13.73], [7.41, 4.34, 13.46], [5.93, 1.8, 13.47], [5.9, 6.97, 13.59], [4.38, 4.35, 13.48], [2.93, 1.58, 13.59], [11.92, 6.94, 13.48], [10.56, 4.31, 13.51], [8.94, 1.76, 13.52], [7.46, 7.78, 15.07], [5.94, 5.21, 14.96], [4.45, 2.58, 14.96], [4.43, 7.83, 14.99], [2.96, 5.21, 14.96], [1.47, 2.58, 14.97], [10.47, 7.8, 15.02], [8.98, 5.14, 15.03], [7.47, 2.58, 14.95], [8.99, 6.95, 16.45], [7.48, 4.33, 16.38], [5.98, 1.73, 16.38], [5.96, 6.95, 16.42], [4.48, 4.34, 16.37], [2.98, 1.73, 16.41], [11.99, 6.97, 16.39], [10.5, 4.33, 16.38], [9.0, 1.73, 16.39], [7.48, 7.85, 17.85], [5.99, 5.23, 17.82], [4.51, 2.62, 17.83], [4.48, 7.85, 17.83], [2.99, 5.24, 17.81], [1.49, 2.62, 17.82], [10.52, 7.86, 17.83], [9.01, 5.22, 17.82], [7.51, 2.62, 17.82], [9.02, 7.0, 19.25], [7.52, 4.38, 19.23], [6.04, 1.77, 19.27], [6.01, 7.0, 19.29], [4.51, 4.38, 19.26], [3.02, 1.77, 19.26], [12.04, 6.99, 19.25], [10.53, 4.38, 19.22], [9.04, 1.77, 19.25], [5.02, 0.25, 12.25]]}, "run_times": ["search for forms and paths on the learned potential PET-MAD (136 atoms): 2,587 s on 16 vCPUs (AMD EPYC).", "r²SCAN relaxations of forms, paths and saddles in the DFT code, 15 runs (136 atoms): 22 to 185 s each on one H100.", "force constants on the learned potential PET-MAD, from which DFT's optimiser starts, 12 runs (136 atoms): 33 to 172 s each on 8 vCPUs (AMD EPYC, Intel Xeon).", "search for forms and paths on the learned potential PET-MAD, 15 runs (82 to 136 atoms): 2 to 682 s each on 8 vCPUs (AMD EPYC, Intel Xeon).", "r²SCAN single point, with a search for lower electronic states, in the DFT code, 18 runs (136 to 433 atoms): 42 to 69 s each on one H100.", "PBEsol stresses of the perfect crystal, for its lattice, in the DFT code (3 atoms): 20 s on 16 vCPUs (AMD EPYC).", "PBEsol single point, with a search for lower electronic states, in the DFT code, 5 runs (136 to 433 atoms): 23 to 35 s each on one H100.", "RPBE stresses of the perfect crystal, for its lattice, in the DFT code (3 atoms): 19 s on 16 vCPUs (AMD EPYC).", "RPBE single point, with a search for lower electronic states, in the DFT code, 5 runs (136 to 433 atoms): 20 to 32 s each on one H100.", "r²SCAN single point, with a search for lower electronic states, in the DFT code (135 atoms): 53 s on one H200.", "PBEsol single point, with a search for lower electronic states, in the DFT code (135 atoms): 27 s on one H200.", "RPBE single point, with a search for lower electronic states, in the DFT code (135 atoms): 31 s on one H200.", "r²SCAN relaxations of forms, paths and saddles in the DFT code, 3 runs (82 atoms): 213 to 422 s each on 8 vCPUs (AMD EPYC 9755).", "r²SCAN single point, with a search for lower electronic states, in the DFT code, 6 runs (81 to 82 atoms): 230 to 866 s each on 8 vCPUs (AMD EPYC, AMD EPYC 9755, Intel Xeon).", "PBEsol single point, with a search for lower electronic states, in the DFT code, 5 runs (81 to 82 atoms): 78 to 188 s each on 8 vCPUs (AMD EPYC, AMD EPYC 9755).", "RPBE single point, with a search for lower electronic states, in the DFT code, 5 runs (81 to 82 atoms): 99 to 228 s each on 8 vCPUs (AMD EPYC, AMD EPYC 9755).", "r²SCAN relaxation (82 atoms): 219 s on 8 vCPUs (Intel Xeon).", "rev-vdW-DF2 stresses of the perfect crystal, for its lattice, in the DFT code (3 atoms): 36 s on 16 vCPUs (Intel Xeon).", "rev-vdW-DF2 single point, with a search for lower electronic states, in the DFT code, 2 runs (81 to 82 atoms): 112 to 179 s each on 8 vCPUs (AMD EPYC, Intel Xeon).", "r²SCAN relaxation (433 atoms): 22 s on one H100.", "rev-vdW-DF2 single point, with a search for lower electronic states, in the DFT code, 2 runs (432 to 433 atoms): 22 to 34 s each on one H100."]}